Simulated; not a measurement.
{"formula": "LaAu4Al8Ge", "space_group": "I4/mmm", "property": "orbital make-up of the electronic states", "method": {"name": "r²SCAN, with Löwdin's projections of the states", "program": "our DFT code", "known_error": "In our tests on 61 crystals, our DFT code and VASP agreed within 0.05 eV on a centre and 1 point on a share nine times in ten, but another choice of orbitals often changes a share by 10 to 60% of itself, and typically moves a centre by 0.1 eV, or by 0.3 for an early metal's d and 0.7 for a metal's p."}, "notes": ["Our DFT code projects the states on free atoms' orbitals, made orthogonal by Löwdin's method, and our own script averages over energy, so counts and shares are approximate.", "A shell's centre is the mean energy of the middle 80% of its filled states, over all its element's atoms, and its marks are the means around their 10% and 90% points. Its count includes its share of the bonds, so a formally empty shell has one too.", "Energies are from the Fermi level, and states are counted down to −12 eV, or −17 for La 5d, Al 3p, Ge 4s and Ge 4p. A shell may have gaps between its marks, so its centre is a mean and needn't be a level. Weight in a distant band can pull a mark far out, and the centre too.", "Densities of states are of both spins, and are converged to about 5%, except beside narrow peaks and in dips. Those at the Fermi level are averaged over about 0.1 eV, so beside a steep edge they take in its tail.", "The rest of the states lies in shells that aren't named, such as most elements' outer s, or in no orbital, as between the atoms. Most metals' empty p shells aren't projected on, so their neighbours' counts and shares take in part of that weight.", "The d shell of La is wide enough to take in part of the neighbours' states, so its weight in the filled states and at the Fermi level can be too high.", "The f shell of La is empty in the free atom, so its count is mixed in from other states, and its weight in the filled states and at the Fermi level depends much on the projection.", "These states are calculated without spin–orbit coupling, which would split Au 5d."], "structure": {"cell": {"a": 6.073, "c": 28.672}, "sites": [["La", "4d", 0, 0.5, 0.25], ["Au", "2a", 0, 0, 0], ["Au", "2b", 0, 0, 0.5], ["Au", "4e", 0, 0, 0.2043], ["Au", "8g", 0, 0.5, 0.1039], ["Al", "16m", 0.2473, 0.2473, 0.1539], ["Al", "16m", 0.2497, 0.2497, 0.4483], ["Ge", "4e", 0, 0, 0.2939]], "relaxed_in": "r²SCAN", "starting_structure": "a guess, made by putting other elements into another crystal's structure, and relaxing or resizing it with learned potentials"}, "values": {"filled_shells": {"La 5d": {"electrons_per_atom": 2.2, "centre_eV": -2.72, "lower_mark_eV": -7.5, "upper_mark_eV": -0.4}, "La 4f": {"electrons_per_atom": 0.2, "centre_eV": -1.86, "lower_mark_eV": -5.8, "upper_mark_eV": -0.2}, "Au 5d": {"electrons_per_atom": 9.5, "centre_eV": -6.28, "lower_mark_eV": -7.3, "upper_mark_eV": -5.0}, "Al 3p": {"electrons_per_atom": 2.2, "centre_eV": -3.92, "lower_mark_eV": -8.4, "upper_mark_eV": -0.8}, "Ge 4s": {"electrons_per_atom": 1.3, "centre_eV": -9.13, "lower_mark_eV": -10.7, "upper_mark_eV": -3.8}, "Ge 4p": {"electrons_per_atom": 3.1, "centre_eV": -3.36, "lower_mark_eV": -6.7, "upper_mark_eV": -1.1}}, "states_at_the_fermi_level_per_eV_per_atom": 0.24, "mean_states_per_eV_per_atom_in_ranges_from_the_fermi_level": {"−1.5 to 0 eV": 0.33, "−0.3 to 0 eV": 0.26, "0 to 0.3 eV": 0.22, "0 to 1.5 eV": 0.22}, "shares_at_the_fermi_level_percent": {"Al 3p": 52, "La 5d": 15, "Ge 4p": 6, "Au 5d": 5, "La 4f": 3, "the rest": 19}, "states_at_the_fermi_level_per_eV_per_atom_of_its_element": {"La 5d": 0.51, "La 4f": 0.1, "Au 5d": 0.04, "Al 3p": 0.22, "Ge 4s": 0.016, "Ge 4p": 0.19}}, "ground_state": {"method": "r²SCAN", "program": "our DFT code", "energy_above_hull_meV_per_atom": 0, "magnetic_order": "none"}, "notes_on_the_results": {"notes": ["Within 1.5 eV of the Fermi level the density of states, per eV and atom and averaged over about 0.1 eV, is highest (0.51) at the upper end of that range. Within 1.5 eV of the Fermi level it is lowest (0.12) at +0.70 eV."]}, "run_times": {"this_property": ["Our DFT code, r²SCAN single point with density of states (28 atoms, 6×6×6 k-mesh, 11×11×11 k-mesh for the density of states): 48 s on 16 vCPUs (AMD EPYC)."]}}